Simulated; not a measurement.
{"material": "Fd-3m Ge(110) on R3m BaTiO₃(11-20)", "family": "junctions of semiconductors and insulators", "design": {"substrate": "BaTiO3 R3m", "film": "Ge", "fit": 1}, "method": "One abrupt interface between two stoichiometric slabs in vacuum, at 0 K, with the film strained to the substrate. Indices are on the axes of each space group's standard setting. Each crystal was relaxed beforehand in r²SCAN+rVV10 in VASP. The learned potential PET-MAD ranked its faces and endings, and with D3 chose the arrangement, and but for magnetic metals and some other magnets set the film's thinning and inner displacements and each slab's far face, which DFT holds as they are. r²SCAN+rVV10 in our DFT code (PAW, 480 eV, dipole correction) relaxed up to 6 Å on each side of the interface, and the same atoms of each slab alone, for up to three pairs of endings. The values are those of the pair with the highest work of separation less the cost of its two cuts, which is the potential's less what the bare slabs gain in DFT. Band edges are those of the unstrained bulk crystals in HSE06, plus any spin–orbit shift from r²SCAN in VASP, lined up by the atoms' potentials in each slab's middle, and followed to the interface along any field there.", "check_against_measurements": {"summary": "The valence offsets were compared with published measurements on 103 pairs, whatever face was measured, and the conduction offsets on 40, many of them derived from measured gaps. They were 0.91 and 0.93 eV off (root mean square). Half of the valence offsets were within 0.38 eV, but 19 missed by over 1 eV, and the worst by 3.9 eV. Sorted afterwards, those with a face that is said to be made neutral by a partly filled plane, or with a warning of a field, did no better than predicting no change, and those with a gap of over 6 eV were about 1.2 eV off. The work and the dipole are unchecked. About a fifth of the library was added after this comparison: most of its magnets, ordered alloys and semimetals, every crystal of over 24 atoms, and those with Pr, Nd or a noble gas.", "properties": {"valence offset": {"bar": "missed, with a mean error in a change of 0.92 eV, against a bar of 0.35 and 1.76 for predicting no change", "least_change_taken_as_resolved": "0.95 eV"}, "conduction offset": {"bar": "missed, with a mean error in a change of 0.70 eV, against a bar of 0.35 and 1.42 for predicting no change", "least_change_taken_as_resolved": "0.95 eV"}}}, "known_limit": "Our DFT code often warns that a k-mesh, which is shifted off Γ, lacks the crystal's symmetry. For 107 bulk crystals with that warning, the HSE06 gaps were within 0.1 eV of VASP's. Its effect on the slabs is untested.", "warnings": ["Nothing tests how far the two crystals would react in time, or whether this interface could be grown. Other faces, endings or oxygen contents can give very different values."], "caution": "Some of these results are doubtful; see the notes after them.", "substrate": {"formula": "BaTiO3", "space_group": "R3m", "lattice_lengths_A": [5.654, 5.654, 6.944], "face": "(11-20)", "cells_in_the_ending": 1, "outer_planes_before_relaxing": "O, BaTiO at 1.4 Å, O₂ at 2.8 Å (the cut goes through a plane of O₂, and leaves it partly filled, with O)", "on_the_relaxed_bare_face": "each element's outermost atom lies at a depth of 0.0 Å for O, 1.0 Å for Ba and 1.2 Å for Ti", "hse06_gap_eV": 3.67, "r2scan_rvv10_gap_without_spin_orbit_coupling_eV": 2.6, "spin_orbit_coupling_included": true, "bare_ionisation_energy_eV": 7.02, "bare_electron_affinity_eV": 3.35}, "film": {"formula": "Ge", "space_group": "Fd-3m", "lattice_lengths_A": [5.658, 5.658, 5.658], "face": "(110)", "cells_in_the_ending": 1, "outer_planes_before_relaxing": "Ge₂, Ge₂ at 2.0 Å", "note": "The lattice lengths are the unstrained crystal's, and the bare levels the strained film's.", "hse06_gap_eV": 0.67, "r2scan_rvv10_gap_without_spin_orbit_coupling_eV": 0.44, "spin_orbit_coupling_included": true, "bare_ionisation_energy_eV": 4.73, "bare_electron_affinity_eV": 4.06}, "fit": "1 cell of Ge(110) on 1 of BaTiO₃(11-20), with [1-10] along [1-10-1], in 22.7 Å² and 59 atoms; the film is strained by +0.2% and −0.1% in the plane and +0.1% along its normal", "values": {"valence_offset_eV": 3.66, "conduction_offset_eV": 0.66, "work_of_separation_J_per_m2": 1.18, "shortest_distance_across_A": 1.9, "interface_dipole_eV": 1.37, "alignment": "staggered (type II), with the lower conduction edge in BaTiO₃ and the higher valence edge in Ge"}, "standard_errors": {"valence_offset_eV": 0.2, "conduction_offset_eV": 0.2, "interface_dipole_eV": 0.2}, "definitions": {"valence_offset_eV": "The film's valence edge less the substrate's.", "conduction_offset_eV": "The film's conduction edge less the substrate's.", "work_of_separation_J_per_m2": "The energy to part the interface into two relaxed slabs, with the film still strained.", "shortest_distance_across_A": "The shortest distance between an atom of the substrate and one of the film.", "interface_dipole_eV": "How far joining raises the film's levels against the substrate's, from where a common vacuum level puts them.", "standard_errors": "Rough allowances for tied endings, a field in a slab, charge in r²SCAN's bands or a semimetal's gap on the k-mesh. They aren't statistical, and leave out the method's own error."}, "search": ["the learned potential PET-MAD, with D3's dispersion, relaxed 32 placings, and has a work of separation of 1.34 J/m² for this one", "BaTiO₃ ends, before relaxing and in one cell of its face, in O, BaTiO at 1.4 Å, O₂ at 2.8 Å (the cut goes through a plane of O₂, and leaves it partly filled, with O)", "Ge ends, before relaxing and in one cell of its face, in Ge₂, Ge₂ at 2.0 Å", "the far face of Ge, away from the interface, is capped with hydrogen, which the count of atoms includes"], "other_endings": [], "bonding": "shortest distance across 1.90 Å (Ge–O, the film's atom first); contacts within 1.17 times their covalent radii and 0.7 Å of both atoms' shortest: Ge–O 4.4 per nm² at 1.90 Å, Ge–Ba 4.4 per nm² at 3.30 Å", "structure": {"cell_A": [[4.002, 0.0, 0.0], [0.015, 5.664, 0.0], [0.0, 0.0, 56.0]], "symbols": "O Ba Ti O O O Ba Ti O O O Ba Ti O O O Ba Ti O O O Ba Ti O O O Ba Ti O O O Ba Ti O O Ge Ge Ge Ge Ge Ge Ge Ge Ge Ge Ge Ge Ge Ge Ge Ge Ge Ge Ge Ge Ge Ge H H", "substrate_atoms": 35, "positions_from_the_learned_potential_A": [[1.98, 4.23, 6.83], [4.0, 5.64, 7.86], [2.0, 3.03, 8.09], [3.96, 2.67, 8.01], [1.97, 4.16, 9.5], [1.96, 1.24, 9.35], [4.01, 2.82, 10.86], [2.06, 0.08, 10.81], [3.94, 5.61, 10.81], [1.96, 1.34, 12.23], [1.97, 4.17, 12.26], [4.01, 5.66, 13.66], [2.05, 2.89, 13.66], [3.94, 2.77, 13.66], [1.97, 4.17, 15.05], [1.96, 1.34, 15.09], [4.01, 2.83, 16.49], [2.04, 0.05, 16.49], [3.95, 5.6, 16.49], [1.96, 1.34, 17.88], [1.97, 4.17, 17.92], [4.01, 5.66, 19.31], [2.05, 2.89, 19.31], [3.94, 2.77, 19.31], [1.97, 4.17, 20.74], [1.97, 1.33, 20.82], [0.01, 2.78, 22.09], [2.05, 0.01, 22.14], [3.93, 5.58, 22.19], [1.93, 1.21, 23.69], [1.96, 4.12, 23.55], [4.0, 5.49, 25.13], [2.07, 2.83, 24.81], [3.92, 2.67, 24.86], [1.94, 3.99, 26.32], [3.93, 1.94, 47.92], [1.93, 3.32, 47.92], [1.93, 4.75, 45.95], [3.92, 0.5, 45.95], [3.93, 1.92, 43.95], [1.93, 3.34, 43.95], [1.93, 4.75, 41.95], [3.92, 0.5, 41.95], [3.92, 1.92, 39.95], [1.93, 3.34, 39.95], [1.93, 4.75, 37.95], [3.92, 0.5, 37.95], [3.92, 1.92, 35.94], [1.93, 3.34, 35.94], [1.93, 4.75, 33.94], [3.92, 0.5, 33.94], [3.92, 1.93, 31.95], [1.93, 3.35, 31.91], [1.93, 4.79, 29.92], [3.92, 0.55, 29.94], [3.93, 1.74, 27.83], [1.93, 3.18, 28.02], [3.93, 1.03, 49.16], [1.93, 4.22, 49.17]], "relaxed_positions_A": [[1.98, 4.23, 6.83], [4.0, 5.64, 7.86], [2.0, 3.03, 8.09], [3.96, 2.67, 8.01], [1.97, 4.16, 9.5], [1.96, 1.24, 9.35], [4.01, 2.82, 10.86], [2.06, 0.08, 10.81], [3.94, 5.61, 10.81], [1.96, 1.34, 12.23], [1.97, 4.17, 12.26], [4.01, 5.66, 13.66], [2.05, 2.89, 13.66], [3.94, 2.77, 13.66], [1.97, 4.17, 15.05], [1.96, 1.34, 15.09], [4.01, 2.83, 16.49], [2.04, 0.05, 16.49], [3.95, 5.6, 16.49], [1.96, 1.34, 17.88], [1.97, 4.17, 17.92], [4.01, 5.66, 19.31], [2.05, 2.89, 19.31], [3.94, 2.77, 19.31], [1.97, 4.19, 20.73], [1.96, 1.35, 20.8], [0.01, 2.79, 22.1], [2.05, 0.02, 22.14], [3.94, 5.59, 22.17], [1.93, 1.22, 23.68], [1.96, 4.13, 23.54], [4.0, 5.51, 25.12], [2.07, 2.85, 24.8], [3.92, 2.69, 24.82], [1.94, 3.99, 26.31], [3.92, 1.92, 47.91], [1.92, 3.29, 47.91], [1.93, 4.73, 45.94], [3.92, 0.48, 45.94], [3.92, 1.89, 43.94], [1.92, 3.31, 43.94], [1.92, 4.73, 41.94], [3.91, 0.48, 41.94], [3.92, 1.89, 39.94], [1.92, 3.31, 39.94], [1.92, 4.73, 37.94], [3.91, 0.48, 37.94], [3.92, 1.89, 35.94], [1.92, 3.31, 35.94], [1.92, 4.73, 33.93], [3.91, 0.48, 33.93], [3.92, 1.9, 31.95], [1.92, 3.32, 31.9], [1.92, 4.77, 29.92], [3.9, 0.52, 29.93], [3.91, 1.73, 27.83], [1.91, 3.16, 28.02], [3.93, 1.01, 49.16], [1.92, 4.2, 49.16]], "largest_force_eV_per_A": 0.023}, "notes_on_the_results": {"warnings": ["The slab of BaTiO₃ carries a field, by which its levels are put 0.17 eV lower at the interface than in its middle. The values are less sure for that.", "BaTiO₃'s bare levels, and so the dipole, are those of its partly filled plane, and may be far from a real surface's. So may the line-up, where the crystals hardly bond.", "In r²SCAN's narrower gaps the two crystals' bands overlap, so charge that passes between them may make the offsets too small."]}, "run_times": ["structure search with the learned potential PET-MAD and D3 (59 atoms): 141 s on 16 vCPUs (AMD EPYC).", "r²SCAN+rVV10 potentials and edges of a bulk crystal in our DFT code, 2 runs (2 to 5 atoms): 3 to 8 s each on 16 vCPUs (AMD EPYC, Intel Xeon).", "HSE06 band edges of a bulk crystal in our DFT code, 2 runs (2 to 5 atoms): 4 to 6 s each on 16 vCPUs (AMD EPYC).", "r²SCAN+rVV10 relaxation of a slab in our DFT code, 3 runs (24 to 59 atoms): 78 to 115 s each on 16 vCPUs (AMD EPYC, Intel Xeon).", "r²SCAN+rVV10 single point of a slab in our DFT code, 3 runs (24 to 59 atoms): 11 to 151 s each on 16 vCPUs (AMD EPYC)."]}